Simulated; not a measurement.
{"film": "amorphous In–Ga–Zn oxide (In:Ga:Zn = 1:4:1)", "defect": "one added O", "series": "Added O atoms in amorphous In–Ga–Zn oxide (In:Ga:Zn = 1:4:1), from site to site", "method": "Plane-wave PAW DFT in our DFT code, at the one k-point (¼, ¼, ¼) and at the film's own fixed lattice. r²SCAN found the structures, with the middle of a smooth cutoff at 330 eV in the searches and then at 540 eV. HSE06, DD-PBE0 and HISS are single points at those structures, at 510 eV. DD-PBE0 has 1/ε∞ = 0.294 of exact exchange, by the film's calculated ε∞, and HISS is a double range-separated hybrid. An even number of electrons was relaxed without spin, and then tested for a lower magnetic state in r²SCAN, but in the hybrids only at a peroxide's saddles with a narrow gap. \"HSE06, relaxed\" is no single point, but has each structure converged again in HSE06. At each charge DFT relaxed starting structures about the site. Where a first round of those gave a form of the wanted sort, with an even number of electrons, a learned potential proposed more. The lowest form of that sort was taken, which needn't be the lowest in the cell. Where hops were searched, it then settled, step by step, into any lower minimum that it reaches with its charge kept, either over less than 0.2 eV or, if that minimum is no hop away, by a way no higher than its lowest hop. The film wasn't annealed about it. At −2 the added O is an oxide ion like the rest, and is taken to be the one that is left over when all O are matched to the perfect film's sites by the least movement. At 0 two O are bonded, as a peroxide. The first starts lay within about 3.5 Å of the chosen O, and were followed wherever they relaxed to. The charge −1, which has one hole within 4.2 Å of the added O, was searched from their forms. A single hole counts as trapped if two atoms have at least 0.45 of its spin in r²SCAN, by Hirshfeld's moments. r²SCAN tends to spread a hole, and to distort the film too little about it. It may find none where a hybrid would, and the hybrids' single points may bind one too weakly. That, or a missed form, would make the correlation energy U too low. So a hole was also relaxed in HSE06 directly, with the metals pushed back from one O near the defect, and the spin set there. It began from r²SCAN's lowest minimum, or from the form with no hole, and r²SCAN's starts may include its result. In \"HSE06, relaxed\", levels and comparisons between sites take the lower of the two forms, unless that hole went over 4.2 Å away. Where it's over 0.1 eV the lower, those comparisons leave out the other methods' values that involve this charge, as a film's means always do. They leave out those values in every method where HSE06's hole didn't stay at the defect, and r²SCAN's lies over 0.2 eV above one that spread or went elsewhere. A hop moves the defect by over 1.5 Å, or changes which anions are bonded to each other. It keeps its charge all the way, and in r²SCAN has a barrier back of at least 0.15 eV. Ways on which the charge leaves for a band weren't aimed at, and don't count. An oxide ion often moves by pushing on the next, so any O within 3 Å of it may make that move. But where the spare's own place moves no more than 1.5 Å, it's called a rearrangement, and isn't ranked among the ion's hops. A peroxide's paths were searched without spin, so a lower one on which its two holes part would be missed. A hop's barrier is r²SCAN's highest saddle over the start, with no zero-point energy or correction for images. Where it has several, those within 0.1 eV of that one were tested too, and some lower ones, as where its prefactor is large. So was every saddle at which a peroxide's bond is over 1.6 Å long, or shared with a third O, as the hybrids raise those. Its rate adds the waiting time over any of them that lengthens the wait by a quarter or more in some method. An untested one may still be the slowest. A rate is along that one way, and counts no time in any minimum but the start. A hop's end may fall further. A single hop may be undone, so these aren't the activation energies of diffusion. Climbing-image nudged elastic bands (NEBs) ran towards the likeliest neighbouring minima. A saddle was sought at each hump, and any that converged was relaxed down both sides, until saddles, or NEBs with no hump, joined the two ends, or a few rounds had run. The lowest hops found are given, with each sort of end in turn. Rates are from harmonic transition-state theory with quantum modes and no thermal expansion, times Skodje and Truhlar's tunnelling factor for a parabolic barrier. A prefactor is one saddle's rate divided by exp(−barrier/kT), so it includes the zero-point energy, which the barrier leaves out. Every method's rate has r²SCAN's prefactor, in which any other mode within 15 cm⁻¹ of zero counts as 15. The modes are the whole cell's, at the lower cutoff. Structures and charges are r²SCAN's. A way that was still unjoined after a few rounds of NEBs was dropped, unless those put it under every joined hop, in which case more were run. In, Ga and Zn count as bonded to O, F or N within 2.65, 2.35 and 2.5 Å, and to Cl within 0.35 more. Two anions are bonded within 2.1 Å, or 2.3 with Cl. A metal's count of O leaves out an added O₂. Its bond to O is broken or made if it passes that length by 0.15 Å on both sides.", "film's_making": "The film is modelled by 8 cubic, periodic and stoichiometric cells of 174 atoms, with no surface and no hydrogen of their own. A learned potential cooled each from a melt, at 10 K/ps from 1,900 to 700 K, at no pressure. r²SCAN relaxed the cells to zero pressure, though a cube keeps a shear stress of about 1 GPa, and aged them: it put a vacancy (neutral, and +2) or a proton at each O, or a hydride beside each metal atom, relaxed, undid that and relaxed again, and kept any form that was over 0.04 eV lower with no O–O or metal–metal bond. A wider search can still find lower ones. A sputtered or ALD film isn't made so, and its structure may differ.", "known_errors": "At 14 sites of seven such defects in two compositions, r²SCAN's search was repeated with about twice the starts and paths. Two, of F and Cl in an O's place, found lower starts and hadn't ended. Of the others' 14 lowest barriers, eight stayed within 0.05 eV, and six fell, by 3 to 23%, so a lower hop is often missed. Converged again in cells four times as large, in r²SCAN at the lower cutoff, 13 barriers moved by 0.06 eV (root mean square; 4% of their mean), and one of them by about 20%. Another, which moves 26 atoms, didn't converge there. At the same structures, 94 r²SCAN barriers, none of them O₂'s, differed in VASP by 0.05 eV (root mean square; 4% of their mean), and the oxide ion's by 9%. Against the RPA at the same structures, 131 barriers of F, Cl, N₂ and the oxide ion differed by 8% in r²SCAN, 4% in HSE06, 5% in DD-PBE0 and 14% in HISS (root mean squares, over their mean of 1.3 eV). But 31 of a peroxide were on average 5% under the RPA's in r²SCAN, and 28% over it in HSE06, 33% in DD-PBE0 and 55% in HISS. These defects' prefactors weren't tested, and nor was the harmonic approximation.", "lab_check": "We know of no measured barrier or rate that is surely this defect's, so these values are unchecked.", "cell": {"atoms": "In12 Ga48 Zn12 O102", "side_Å": 12.87, "film's_density_g/cm³": 5.53}, "site": "cell 4, site 108, an O that was chosen at random, apart from its cell's others", "charges": [{"charge": "−2", "start": {"it_is": "an oxide ion", "its_anions": [{"atom": "O", "its_metals_(and_how_many_O_each_has)": "Ga at 1.88 Å (5 O), Zn at 1.99 Å (4 O), Zn at 2.06 Å (5 O), Ga at 2.22 Å (5 O)", "Bader_charge_e": -1.3}]}, "other_charges'_lowest_forms,_with_electrons_at_the_conduction_edge": {"0": {"away_Å": 6.2, "over_this_start,_with_that_move_but_no_barrier_eV": {"r²SCAN": 1.96, "HSE06": 2.4, "DD-PBE0": 3.37, "HISS": 3.3, "HSE06, relaxed": 2.46}}, "−1": {"away_Å": 0.3, "over_this_start,_with_that_move_but_no_barrier_eV": {"r²SCAN": 1.24, "HSE06": 1.61, "DD-PBE0": 2.09, "HISS": 2.05, "HSE06, relaxed": 1.64}}}, "search": "43 relaxations at neighbouring places, 31 NEBs and 32 saddles, some of which may be the same", "hops": [{"hop": "the spare oxide ion moves on", "the_spare's_place_moves,_whichever_O_takes_it,_by_Å": 1.83, "saddles_on_the_way": 1, "film's_change": {"furthest_move": "O by 1.83 Å", "move_over_0.5_Å": "7 O, 1 Ga and 2 Zn", "bonds_broken": "3 Zn–O", "bonds_made": "2 In–O, 6 Ga–O and 1 Zn–O"}, "saddle": {"its_unstable_mode_moves_most": "O", "moving_O's_metals": "Ga at 1.87 Å (5 O), Zn at 1.93 Å (4 O), Ga at 2.00 Å (5 O)", "atoms_within_3.5_Å_of_the_moving_O_xyz": "O 0.00 0.00 0.00; Ga 1.46 1.07 0.50; Zn -0.55 -0.37 -1.81; Ga 0.21 -1.47 1.35; O 1.83 -0.50 1.56; O -1.64 -1.61 1.02; O 2.48 0.83 -1.02; O 0.48 2.81 0.15; Ga -2.09 -0.08 2.05; O -0.75 1.24 2.55; Zn -1.41 2.52 0.71; O -0.40 1.45 -2.66; O 0.67 -1.89 -2.38; O -2.24 -1.43 -1.89; In 2.56 -1.07 -1.84; O -2.86 1.36 1.10; Ga -2.27 -2.56 -0.39; O -0.56 -1.21 3.19", "imaginary_wavenumber_cm⁻¹": 72}, "end": {"it_is": "an oxide ion", "its_anions": [{"atom": "O", "its_metals_(and_how_many_O_each_has)": "Zn at 1.97 Å (4 O), Ga at 1.98 Å (5 O), Ga at 2.00 Å (5 O), In at 2.27 Å (6 O)", "Bader_charge_e": -1.32}]}, "end_over_the_start_eV": {"r²SCAN": 0.48, "HSE06": 0.58, "DD-PBE0": 0.62, "HISS": 0.77, "HSE06, relaxed": 0.58}, "barrier_eV": {"r²SCAN": 0.63, "HSE06": 0.75, "DD-PBE0": 0.8, "HISS": 0.97, "HSE06, relaxed": 0.75}, "barrier's_range_across_methods": {"eV": 0.34, "percent_of_their_mean": 44}, "zero-point_change_eV": -0.04, "rates": {"100 °C": {"prefactor_THz": 5.8, "log10_of_the_rate_per_second": {"r²SCAN": 4.3, "HSE06": 2.7, "DD-PBE0": 2.0, "HISS": -0.3, "HSE06, relaxed": 2.6}, "range_in_decades": 4.6}, "250 °C": {"prefactor_THz": 4.8, "log10_of_the_rate_per_second": {"r²SCAN": 6.6, "HSE06": 5.5, "DD-PBE0": 5.0, "HISS": 3.3, "HSE06, relaxed": 5.5}, "range_in_decades": 3.3}, "400 °C": {"prefactor_THz": 4.4, "log10_of_the_rate_per_second": {"r²SCAN": 7.9, "HSE06": 7.1, "DD-PBE0": 6.7, "HISS": 5.4, "HSE06, relaxed": 7.0}, "range_in_decades": 2.6}}}, {"hop": "the spare oxide ion moves on", "the_spare's_place_moves,_whichever_O_takes_it,_by_Å": 5.7, "saddles_on_the_way": 4, "film's_change": {"furthest_move": "O by 1.66 Å", "move_over_0.5_Å": "7 O, 2 Zn and 1 Ga", "bonds_broken": "2 Ga–O and 4 Zn–O", "bonds_made": "1 In–O, 7 Ga–O and 1 Zn–O"}, "saddle": {"its_unstable_mode_moves_most": "O", "moving_O's_metals": "Ga at 1.80 Å (4 O), Ga at 1.81 Å (4 O)", "atoms_within_3.5_Å_of_the_moving_O_xyz": "O 0.00 0.00 0.00; Ga 1.55 0.33 0.87; Ga -0.99 -0.63 -1.38; Ga -0.60 2.34 0.97; O 0.75 2.61 -0.42; O 2.28 -1.35 0.91; O 0.97 0.65 2.60; O -2.63 -0.92 -0.68; O -2.16 1.41 1.31; O -0.99 0.80 -2.61; Zn 0.63 1.81 -2.24; O -0.92 -1.41 2.54; In -2.69 -0.66 1.42; Ga 1.34 -2.85 0.37; O -0.42 -2.02 -2.48; O 1.78 0.27 -2.69; O 2.99 1.48 0.60; Zn 1.53 -1.63 -2.63", "imaginary_wavenumber_cm⁻¹": 99}, "end": {"it_is": "an oxide ion", "its_anions": [{"atom": "O", "its_metals_(and_how_many_O_each_has)": "Ga at 1.85 Å (4 O), Ga at 1.98 Å (5 O), Zn at 2.04 Å (4 O)", "Bader_charge_e": -1.33}]}, "end_over_the_start_eV": {"r²SCAN": -0.39, "HSE06": -0.16, "DD-PBE0": -0.05, "HISS": 0.25, "HSE06, relaxed": -0.15}, "barrier_eV": {"r²SCAN": 0.82, "HSE06": 0.99, "DD-PBE0": 1.06, "HISS": 1.2, "HSE06, relaxed": 1.0}, "barrier's_range_across_methods": {"eV": 0.38, "percent_of_their_mean": 37}, "zero-point_change_eV": -0.08, "other_saddles_that_slow_it": [{"over_r²SCAN's_highest_eV": {"r²SCAN": -0.08, "HSE06": -0.13, "DD-PBE0": -0.17, "HISS": -0.24}, "imaginary_wavenumber_cm⁻¹": 58, "zero-point_change_eV": -0.04, "prefactor_THz": {"100 °C": 30.0, "250 °C": 26.0, "400 °C": 25.0}}], "rates": {"100 °C": {"prefactor_THz": 79.0, "log10_of_the_rate_per_second": {"r²SCAN": 2.8, "HSE06": 0.5, "DD-PBE0": -0.4, "HISS": -2.3, "HSE06, relaxed": 0.3}, "range_in_decades": 5.0}, "250 °C": {"prefactor_THz": 57.0, "log10_of_the_rate_per_second": {"r²SCAN": 5.7, "HSE06": 4.1, "DD-PBE0": 3.5, "HISS": 2.2, "HSE06, relaxed": 4.0}, "range_in_decades": 3.5}, "400 °C": {"prefactor_THz": 50.0, "log10_of_the_rate_per_second": {"r²SCAN": 7.4, "HSE06": 6.2, "DD-PBE0": 5.7, "HISS": 4.7, "HSE06, relaxed": 6.1}, "range_in_decades": 2.7}}, "notes": ["Its rates count the other saddle given too, while the barrier and the prefactor beside them are those of r²SCAN's highest alone. A height over it is from single points at both saddles, as the search left them, with spin tested only at a narrow gap. Relaxed HSE06 takes HSE06's."]}], "barriers_of_the_other_hops_that_were_found,_in_r²SCAN_at_the_lower_cutoff_eV": [0.82, 1.46, 1.5], "notes": ["While its hops were searched, it settled 0.34 eV under the first search's lowest form, in r²SCAN, and they start from there.", "r²SCAN's search also met a minimum 0.39 eV under the start, with the defect 5.7 Å away and 10 of the atoms moved by over 0.5 Å."]}, {"charge": "0", "start": {"it_is": "a peroxide ion", "bonds": ["O–O at 1.474 Å"], "its_anions": [{"atom": "O", "its_metals_(and_how_many_O_each_has)": "Ga at 1.92 Å (4 O), Ga at 1.95 Å (5 O)", "Bader_charge_e": -0.75}, {"atom": "O", "its_metals_(and_how_many_O_each_has)": "Ga at 2.03 Å (6 O), Zn at 2.06 Å (5 O)", "Bader_charge_e": -0.67}]}, "other_charges'_lowest_forms,_with_electrons_at_the_conduction_edge": {"−1": {"away_Å": 6.4, "over_this_start,_with_that_move_but_no_barrier_eV": {"r²SCAN": -0.72, "HSE06": -0.79, "DD-PBE0": -1.28, "HISS": -1.25, "HSE06, relaxed": -0.82}}, "−2": {"away_Å": 6.2, "over_this_start,_with_that_move_but_no_barrier_eV": {"r²SCAN": -1.96, "HSE06": -2.4, "DD-PBE0": -3.37, "HISS": -3.3, "HSE06, relaxed": -2.46}}}, "search": "36 relaxations at neighbouring places, 14 NEBs and 19 saddles, some of which may be the same", "hops": [{"hop": "the O–O bond passes to another pair of O", "saddles_on_the_way": 1, "film's_change": {"furthest_move": "O by 1.96 Å", "move_over_0.5_Å": "2 O", "bonds_broken": "1 Ga–O and 1 Zn–O", "bonds_made": "1 In–O and 1 Ga–O"}, "saddle": {"its_unstable_mode_moves_most": "O", "bonds": ["O–O at 2.013 Å", "O–O at 1.889 Å"], "its_anions": [{"atom": "O", "its_metals_(and_how_many_O_each_has)": "Ga at 1.84 Å (4 O), Ga at 1.87 Å (5 O)", "Bader_charge_e": -1.09}, {"atom": "O", "its_metals_(and_how_many_O_each_has)": "Zn at 1.95 Å (4 O), In at 2.11 Å (6 O), In at 2.19 Å (7 O)", "Bader_charge_e": -0.98}, {"atom": "O", "its_metals_(and_how_many_O_each_has)": "Ga at 1.93 Å (5 O), In at 2.30 Å (7 O)", "Bader_charge_e": -0.67}], "moving_O's_metals": "Ga at 1.93 Å (5 O), In at 2.30 Å (7 O)", "atoms_within_3.5_Å_of_the_moving_O_xyz": "O 0.00 0.00 0.00; O 1.77 0.66 0.05; Ga 0.91 -1.51 -0.77; O -1.91 -0.52 -0.38; In 0.30 2.27 -0.15; O -0.07 -0.77 -2.45; Ga -1.59 0.20 -2.07; O 1.82 -1.81 0.87; O -1.23 2.00 -1.58; O 0.05 -0.10 2.83; O -1.72 1.87 1.31; Zn -1.05 -1.59 2.16; In 2.24 0.05 2.01; Ga -2.96 0.44 0.77; O 0.85 2.33 1.93; Ga -0.73 1.59 2.89; O 2.34 -1.34 -2.05; Zn 2.98 0.63 -1.47; O 0.35 -3.24 -1.19", "imaginary_wavenumber_cm⁻¹": 315}, "end": {"it_is": "a peroxide ion", "bonds": ["O–O at 1.488 Å"], "its_anions": [{"atom": "O", "its_metals_(and_how_many_O_each_has)": "Ga at 1.96 Å (5 O), In at 2.14 Å (7 O)", "Bader_charge_e": -0.72}, {"atom": "O", "its_metals_(and_how_many_O_each_has)": "Zn at 1.92 Å (4 O), In at 2.08 Å (6 O), In at 2.62 Å (7 O)", "Bader_charge_e": -0.68}]}, "end_over_the_start_eV": {"r²SCAN": 0.53, "HSE06": 0.51, "DD-PBE0": 0.51, "HISS": 0.52, "HSE06, relaxed": 0.51}, "barrier_eV": {"r²SCAN": 1.34, "HSE06": 1.73, "DD-PBE0": 1.83, "HISS": 2.05, "HSE06, relaxed": 1.72}, "barrier's_range_across_methods": {"eV": 0.71, "percent_of_their_mean": 41}, "zero-point_change_eV": -0.04, "rates": {"100 °C": {"prefactor_THz": 35.0, "log10_of_the_rate_per_second": {"r²SCAN": -4.6, "HSE06": -9.8, "DD-PBE0": -11.1, "HISS": -14.1, "HSE06, relaxed": -9.7}, "range_in_decades": 9.5}, "250 °C": {"prefactor_THz": 30.0, "log10_of_the_rate_per_second": {"r²SCAN": 0.6, "HSE06": -3.1, "DD-PBE0": -4.1, "HISS": -6.2, "HSE06, relaxed": -3.1}, "range_in_decades": 6.8}, "400 °C": {"prefactor_THz": 28.0, "log10_of_the_rate_per_second": {"r²SCAN": 3.4, "HSE06": 0.5, "DD-PBE0": -0.2, "HISS": -1.9, "HSE06, relaxed": 0.6}, "range_in_decades": 5.3}}}], "barriers_of_the_other_hops_that_were_found,_in_r²SCAN_at_the_lower_cutoff_eV": [1.41, 1.63, 1.7, 1.72, 1.83, 2.26], "notes": ["In r²SCAN, HSE06, DD-PBE0, HISS and relaxed HSE06, another charge's lowest form lies under the top of every hop that was found, so it may sooner change its charge in a film that has free electrons. Doing so in place may take more."]}], "note_on_the_runs": "A run of rough relaxations has up to four, with the time of all and the steps of the longest.", "run_times": ["rough r²SCAN relaxations of a search, in our DFT code, 21 runs (175 atoms): 225 to 2,070 s each on 4 vCPUs (AMD EPYC, Intel Xeon).", "rough r²SCAN bands, with their saddles and descents, in our DFT code, 45 runs (175 atoms): 341 to 4,794 s each on 4 vCPUs (AMD EPYC, AMD EPYC 9755, Intel Xeon).", "r²SCAN saddle search and single point, in our DFT code, 3 runs (175 atoms): 260 to 398 s each on 8 vCPUs (AMD EPYC 9755).", "single points in HSE06, DD-PBE0, HISS, with the search for lower states, in our DFT code, 6 runs (175 atoms): 41 to 64 s each on one H100.", "HSE06 saddle search and single point, in our DFT code, 3 runs (175 atoms): 32 to 34 s each on one H100.", "r²SCAN relaxation and single point, in our DFT code, 3 runs (175 atoms): 216 to 258 s each on 8 vCPUs (AMD EPYC 9755, Intel Xeon 6975P-C).", "HSE06 relaxation and single point, in our DFT code, 3 runs (175 atoms): 21 to 24 s each on one H100.", "the whole cell's rough r²SCAN force constants, by finite differences, in our DFT code, 6 runs (175 atoms): 175 to 229 s each on one H100.", "single points in r²SCAN, HSE06, DD-PBE0, HISS, with the search for lower states, in our DFT code, 2 runs (175 atoms): 40 to 67 s each on one H100."]}